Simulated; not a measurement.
{"property": "nucleation of a metal on a surface: a small cluster", "metal": "Co", "atoms": 3, "substrate": "Si₀.₅Ge₀.₅(100)-(2×1), with one H on each dimer atom", "series": ["Co clusters on Si₀.₅Ge₀.₅(100)-(2×1), with one H on each dimer atom, by the number of atoms", "Clusters of 3 atoms on Si₀.₅Ge₀.₅(100)-(2×1), with one H on each dimer atom, by the metal", "Clusters of 3 Co atoms, by the substrate"], "slab": "The slab was cut from the bulk crystal, with 7 atomic layers and an H-capped back. The lowest 2 layers and their H are held. Its cell has 80 atoms. The alloy is one random arrangement, with each layer half Ge and every dimer Si–Ge, whereas Ge gathers at a real face.", "method": "Plane-wave PAW DFT, with a dipole correction, a 2×2 k-mesh shifted off Γ and 0.03 eV of Gaussian smearing, from which the energies are extrapolated to none. r²SCAN+rVV10 (cutoff 510 eV) chose the structures. PBEsol (510 eV) and rev-vdW-DF2 (510 eV) relaxed those again wherever they give a value, with no wider search. All are on r²SCAN+rVV10's lattice. In the DFT code each final energy had a search for lower electronic states with collinear spins, which doesn't try every magnetic order. There is no spin–orbit, zero-point or thermal term, and no vibrations were calculated. The free atom is in each method's lowest state, which needn't be the real atom's.", "search": "The learned potentials PET-MAD-S v1.6.0 and PET-OMat-S v1.0.0 (with D3) and a third one relaxed 594 random, grown and altered starts, some of them as deep as the lone adatom, and any that split or came within 4.3 Å of its periodic image was dropped. r²SCAN+rVV10 at 450 eV on a 1×1 k-mesh shifted off Γ began to relax 16 of their low structures, and went on with 5, of which 3 had the full settings. A potential also chose some of the relaxations' steps, but every structure here ends on DFT's own forces (at most 0.06 eV/Å, or 0.08 in the other relaxed methods).", "definitions": "On the learned potentials most of this metal's clusters break bonds of this surface, so flat and heaped ones aren't compared. The energies are of the lowest structure that was met by relaxing clusters onto the surface, and include any reaction, so the binding against free atoms is only a lower bound. A positive binding is a gain.", "known_errors": "This method missed our own marks against measurements. In r²SCAN+rVV10, dimers' binding on metals had a median error of 47% (0.09 eV; always guessing the measured median gives 34%), too strong in 6 of 14, with the right sign in 10 of 11 changes over 0.1 eV. Lone atoms' binding, nearly all on metals, had a median error of 26% (0.53 eV; always guessing the measured median gives 15%), too strong in 21 of 26, with the right sign in 48 of 62 changes over 0.1 eV. Whether the flat cluster of six is the lower gave the observed wetting in 50 of 59 pairs, and wrongly said 'wets' in 9 and 'does not wet' in 0, while guessing that metals alone are wetted gets 50. No nitride, silica or passivated face was among these. A search of twice the effort from another seed, on 5 random pairs of this sort, ended over 0.1 eV lower for 3 of 10 structures and as much higher for 1 (by at most 0.6 eV, or 4% of that one's binding against free atoms).", "doubts": ["Some of these results are doubtful; see the notes after them."], "energies_eV": {"energy per atom over the bulk metal": {"r²SCAN+rVV10": 1.26, "PBEsol": 0.78, "rev-vdW-DF2": 1.05}, "binding per atom, against free atoms": {"r²SCAN+rVV10": 3.63, "PBEsol": 5.04, "rev-vdW-DF2": 4.12}}, "structures_in_r²SCAN+rVV10": {"surface_cell_ang": [[11.07, 0.0], [0.0, 11.07]], "lowest": {"shape": "planar", "distances_between_neighbours_ang": [2.52, 2.76], "each_atom's_nearest_in_the_slab_ang": ["Si 2.26, Si 2.31, Si 2.33, Si 2.38, Si 2.46, Ge 2.48", "Si 2.22, Ge 2.31, Si 2.33, Si 2.39, Ge 2.43, Si 2.45", "Si 2.18, Si 2.21, Si 2.26, Si 2.32, Si 2.37, Ge 2.38"], "heights_over_the_clean_slab's_highest_atom_but_H_ang": [-1.61, -1.63, -0.5], "slab_bonds_parted": {"Ge–Si": 1}, "largest_move_of_a_slab_atom_but_H_ang": 0.45, "bader_charge_e": -1.03, "atoms'_Hirshfeld_moments_muB": [1.1, 1.1, 0.3], "moment_of_the_cell_muB": 3.0, "highest_filled_and_lowest_empty_level_on_the_mesh_from_the_vacuum_eV": [-4.44, -4.08], "binding_within_the_cluster_lifted_off_and_frozen_eV": 2.96, "binding_of_that_frozen_cluster_to_the_slab_eV": 7.94, "distance_to_its_periodic_image_ang": 7.7, "atoms_from_its_middle_ang": ["Co -1.73 0.96 -0.36", "Co -0.01 -1.19 -0.38", "Co 1.75 0.23 0.74"], "nearest_slab_atoms_ang": ["Si 1.75 0.05 -1.43", "Si 0.35 1.76 0.00", "Si -0.52 0.03 1.40", "Si 3.31 -1.27 0.09", "Ge -1.22 -2.72 -1.64", "Si -2.30 -1.24 0.06", "Si 3.94 0.59 1.41", "Ge 2.19 2.46 1.44", "Si -1.09 3.03 -1.36", "Ge 1.48 -2.20 1.24", "Si 0.31 -1.26 -2.81", "Si -2.43 1.51 -2.66", "Ge -3.89 0.10 -1.23", "Ge 0.20 -3.91 0.00", "H 4.44 0.29 2.78", "H 1.40 -2.48 2.75"]}}, "lone_adatom": {"in_r²SCAN+rVV10": {"each_atom's_nearest_in_the_slab_ang": ["Si 2.28, Si 2.35, Si 2.35, Si 2.38, Si 2.39, Ge 2.44"], "heights_over_the_clean_slab's_highest_atom_but_H_ang": [-1.8], "largest_move_of_a_slab_atom_but_H_ang": 0.1, "bader_charge_e": -0.06, "atoms'_Hirshfeld_moments_muB": [1.1], "moment_of_the_cell_muB": 1.0, "highest_filled_and_lowest_empty_level_on_the_mesh_from_the_vacuum_eV": [-4.35, -3.64]}}, "free_atom's_unpaired_electrons": {"r²SCAN+rVV10": 3.0, "PBEsol": 3.0, "rev-vdW-DF2": 3.0, "HSE06+D3(BJ)": 3.0}, "bulk_metal_cohesive_energy_eV": {"r²SCAN+rVV10": 4.89, "PBEsol": 5.82, "rev-vdW-DF2": 5.17}, "fcc_Co_over_the_hcp_that_is_the_reference_eV": {"r²SCAN+rVV10": -0.04, "PBEsol": 0.02, "rev-vdW-DF2": 0.02}, "clean_slab_in_r²SCAN+rVV10": {"band_edges_from_the_vacuum_on_a_2x2_mesh_through_Gamma_eV": [-5.02, -3.58]}, "other_runs": "Those of the lone adatom, the clean slab and the other references are in this pair's record of two atoms, and each smaller cluster's in its own.", "notes_on_the_results": {"doubts": ["The lone adatom lies 1.8 Å below the slab's highest atom but H, and so in the surface or a hollow of it.", "An atom of the lowest cluster of 2 lies 1.7 Å below the slab's highest atom but H, and so in the surface or a hollow of it.", "An atom of the lowest cluster lies 1.6 Å below the slab's highest atom but H, and so in the surface or a hollow of it.", "Where a surface reacts, a wider search often finds a lower lone adatom, and this one has had none. So no binding of a lone adatom, or against one, is given.", "No energy in PBEsol is given that would use r²SCAN+rVV10's lowest cluster of 2. ", "No energy in rev-vdW-DF2 is given that would use r²SCAN+rVV10's lowest cluster of 2. ", "On the learned potentials, bonds of the slab parted under 100% of the clusters of four that were let down on it. Such structures are many, so a lower one may well have been missed, for the lone adatom too."]}, "run_times": ["relaxations with a learned potential, and not DFT, 2 runs (83 atoms): 5 to 25 s each on one shared H100.", "search for a cluster's structures on the learned potential PET-MAD-S v1.6.0 (83 atoms): 1,228 s on 8 vCPUs (AMD EPYC).", "search for a cluster's structures on the learned potential PET-OMat-S v1.0.0 (83 atoms): 1,123 s on 8 vCPUs (AMD EPYC).", "r²SCAN+rVV10 points of a first look at a cluster, in the DFT code (83 atoms): 115 s on 8 vCPUs (AMD EPYC 9755).", "r²SCAN+rVV10 points of a first look at a cluster (first steps chosen on PET-MAD-S v1.6.0, corrected to them), in the DFT code, 7 runs (83 atoms): 116 to 225 s each on 8 vCPUs (AMD EPYC, AMD EPYC 9755, Intel Xeon).", "r²SCAN+rVV10 points of a first look at a cluster (first steps chosen on PET-OMat-S v1.0.0, corrected to them), in the DFT code, 4 runs (83 atoms): 116 to 169 s each on 8 vCPUs (AMD EPYC, AMD EPYC 9755).", "r²SCAN+rVV10 points that relax a cluster (first steps chosen on PET-OMat-S v1.0.0, corrected to them), in the DFT code (83 atoms): 342 s on 8 vCPUs (AMD EPYC 9755).", "r²SCAN+rVV10 points that relax a cluster (first steps chosen on PET-MAD-S v1.6.0, corrected to them), in the DFT code, 3 runs (83 atoms): 277 to 579 s each on 8 vCPUs (AMD EPYC 9755, Intel Xeon).", "r²SCAN+rVV10 points that relax a cluster, with the search for lower states (first steps chosen on PET-MAD-S v1.6.0, corrected to them), in the DFT code (83 atoms): 841 s on 16 vCPUs (Intel Xeon).", "r²SCAN+rVV10 points that relax a cluster, with the search for lower states (first steps chosen on PET-OMat-S v1.0.0, corrected to them), in the DFT code (83 atoms): 2,954 s on 16 vCPUs (Intel Xeon 6975P-C).", "search for a cluster's structures at the lone adatom's depth, on the learned potential PET-MAD-S v1.6.0, 2 runs (83 atoms): 96 to 131 s each on 16 vCPUs (AMD EPYC).", "search for a cluster's structures at the lone adatom's depth, on the learned potential PET-OMat-S v1.0.0, 2 runs (83 atoms): 80 to 122 s each on 16 vCPUs (AMD EPYC, Intel Xeon).", "r²SCAN+rVV10 points of a first look at a cluster (first steps chosen on PET-MAD-S v1.6.0, corrected to them), in the DFT code, 2 runs (83 atoms): 21 to 23 s each on one H100.", "r²SCAN+rVV10 points of a first look at a cluster (first steps chosen on PET-OMat-S v1.0.0, corrected to them), in the DFT code, 2 runs (83 atoms): 17 to 23 s each on one H100.", "r²SCAN+rVV10 points that relax a cluster (first steps chosen on PET-OMat-S v1.0.0, corrected to them), in the DFT code (83 atoms): 19 s on one H100.", "r²SCAN+rVV10 points that relax a cluster, with the search for lower states (first steps chosen on PET-OMat-S v1.0.0, corrected to them), in the DFT code (83 atoms): 44 s on one H100.", "PBEsol points that relax a cluster, with the search for lower states (first steps chosen on PET-OMat-S v1.0.0, corrected to them), in the DFT code (83 atoms): 35 s on one H100.", "rev-vdW-DF2 points that relax a cluster, with the search for lower states (first steps chosen on PET-OMat-S v1.0.0, corrected to them), in the DFT code (83 atoms): 33 s on one H100.", "r²SCAN+rVV10 single points of a cluster lifted off its slab, with the search for lower states, in the DFT code (3 atoms): 39 s on one H100.", "r²SCAN+rVV10 points that relax a cluster, with the search for lower states, in the DFT code (83 atoms): 40 s on one H100."]}